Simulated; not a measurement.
{"formula": "SiSb", "space_group": "C2/m", "property": "effective masses", "method": {"name": "r²SCAN+rVV10 without spin–orbit coupling or phonons, as the bare bands' conductivity masses, averaged over each edge's carriers at 300 K", "program": "The DFT code and BoltzTraP2 26.3.1", "known_error": "In our tests against HSE06 with spin–orbit coupling, r²SCAN's mean masses were 8% off for the electrons of 12 semiconductors and 13% off for the holes of nine, which were mostly too light."}, "notes": ["A carrier's mass is the harmonic mean over directions.", "The distance to the next band is the least at one k-point, among the states within 0.1 eV of the edge.", "Coordinates of k are in the reciprocal axes of the conventional cell.", "The remaining notes are on the crystal's structure and ground state.", "Without spin–orbit coupling, a narrow gap in r²SCAN+rVV10 of a compound of Sb, Te, Hg or Tl can be too wide as well as too narrow."], "structure": {"cell": {"a": 16.973, "b": 4.007, "c": 10.246, "beta": 105.28}, "sites": [["Si", "4i", 0.0622, 0, 0.0832], ["Si", "4i", 0.2675, 0, 0.7067], ["Si", "4i", 0.3685, 0, 0.5909], ["Sb", "4i", 0.0334, 0, 0.3224], ["Sb", "4i", 0.3335, 0, 0.3285], ["Sb", "4i", 0.3489, 0, 0.9593]], "relaxed_in": "r²SCAN+rVV10", "starting_structure": "a guess, made by putting other elements into a known structure and scaling its cell"}, "values": {"electron_mass_mₑ": 0.29, "electron_masses_by_direction_mₑ": {"along b": 0.15, "at 17° from [10−1]": 0.3, "at 11° from [101]": 3.1}, "electron_mass_within_layers_mₑ": 0.28, "electron_density_of_states_mass_mₑ": 0.59, "effective_density_of_conduction_states_at_300_K_per_cm3": 1.1e+19, "conduction_bottom_at": "Γ", "distance_to_the_next_conduction_band_eV": 0.43, "hole_mass_mₑ": 0.44, "hole_masses_by_direction_mₑ": {"along a": 0.24, "along b": 0.4, "normal to the ab plane": 4.5}, "hole_mass_within_layers_mₑ": 0.53, "hole_density_of_states_mass_mₑ": 1.4, "effective_density_of_valence_states_at_300_K_per_cm3": 4e+19, "valence_top_at": "near k = (1, 0.07, 0)", "distance_to_the_next_valence_band_eV": 0.24}, "ground_state": {"method": "r²SCAN+rVV10", "program": "dft", "energy_above_hull_meV_per_atom": 105, "magnetic_order": "none"}, "run_times": {"this_property": ["r²SCAN+rVV10 single point with band energies, 6 runs (12 atoms, 81 k-points): from 11 s (bands at 50 k-points) to 17 s (bands at 256 k-points) on 16 vCPUs (AMD EPYC), summing to 83 s.", "r²SCAN+rVV10 single point with band energies (12 atoms, 81 k-points, bands at 2 k-points): 13 s on 4 vCPUs (AMD EPYC).", "BoltzTraP2, band interpolation and Boltzmann transport (12 atoms, 5 bands, 663 irreducible k-points): 32 s on 4 vCPUs (AMD EPYC).", "Together these used 25 vCPU-minutes."]}}